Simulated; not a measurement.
{"formula": "Ba2SrB6O12", "space_group": "R-3c", "property": "infrared spectrum", "method": {"name": "r²SCAN, from the harmonic vibrations at Γ and the Born charges", "program": "dft", "known_error": "In our tests of r²SCAN on 200 measured infrared and Raman lines of 41 crystals, half of the frequencies were within 1.6% and nine in ten within 7%, soft ones worst, but no intensity was compared with a measurement."}, "notes": ["By symmetry, the optical modes are 10A1g + 21Eg, seen in Raman spectra alone; 10A2u + 20Eu, seen in infrared spectra alone; and 10A1u + 11A2g, seen in neither.", "Only a few kinds of bond are examined in naming a mode's motion, so it may also stretch others.", "The lines are at their harmonic, transverse frequencies. Stability away from Γ wasn't calculated. Intensities are areas, averaged over directions and for a mole of the formula as it's written. A relative one has the largest as 100, and is null where symmetry forbids the line. Brackets give the direction of the field that is absorbed. Only the main shares of the kinetic energy are given.", "The remaining notes are on the crystal's structure and ground state.", "The gap in r²SCAN is typically 20 to 30% too narrow, by our tests."], "caution": "Some of these results are doubtful; see the notes after them.", "values": {"infrared_active_lines": 30, "strongest_line_cm-1": 1250, "its_intensity_km_per_mol": 6004, "total_intensity_km_per_mol": 15916, "highest_polar_longitudinal_frequency_cm-1": 1516, "lines": [{"frequency_cm-1": 37, "symmetry": "Eu (⊥ c)", "relative_intensity": 0, "raman_active": false, "kinetic_energy": "Ba 59%, O 31%"}, {"frequency_cm-1": 54, "symmetry": "Eg", "relative_intensity": null, "raman_active": true, "kinetic_energy": "O 35%, Sr 35%, Ba 22%"}, {"frequency_cm-1": 74, "symmetry": "A1u", "relative_intensity": null, "raman_active": false, "kinetic_energy": "Ba 56%, O 32%"}, {"frequency_cm-1": 80, "symmetry": "A2g", "relative_intensity": null, "raman_active": false, "kinetic_energy": "Ba 84%"}, {"frequency_cm-1": 88, "symmetry": "A1g", "relative_intensity": null, "raman_active": true, "kinetic_energy": "Ba 97%"}, {"frequency_cm-1": 94, "symmetry": "Eg", "relative_intensity": null, "raman_active": true, "kinetic_energy": "Ba 72%, O 22%"}, {"frequency_cm-1": 100, "symmetry": "Eg", "relative_intensity": null, "raman_active": true, "kinetic_energy": "O 77%"}, {"frequency_cm-1": 101, "symmetry": "Eu (⊥ c)", "relative_intensity": 0, "raman_active": false, "kinetic_energy": "Sr 43%, Ba 30%, O 22%"}, {"frequency_cm-1": 106, "symmetry": "A2u (∥ c)", "relative_intensity": 2, "raman_active": false, "kinetic_energy": "O 50%, Ba 32%, B 16%"}, {"frequency_cm-1": 112, "symmetry": "Eg", "relative_intensity": null, "raman_active": true, "kinetic_energy": "O 50%, Ba 34%"}, {"frequency_cm-1": 115, "symmetry": "A2g", "relative_intensity": null, "raman_active": false, "kinetic_energy": "O 73%, B 24%", "motion": "shifts B₃O₆ groups"}, {"frequency_cm-1": 116, "symmetry": "Eu (⊥ c)", "relative_intensity": 2, "raman_active": false, "kinetic_energy": "O 77%"}, {"frequency_cm-1": 121, "symmetry": "Eg", "relative_intensity": null, "raman_active": true, "kinetic_energy": "Ba 41%, O 40%"}, {"frequency_cm-1": 127, "symmetry": "A1g", "relative_intensity": null, "raman_active": true, "kinetic_energy": "O 74%, B 26%", "motion": "shifts B₃O₆ groups"}, {"frequency_cm-1": 130, "symmetry": "Eu (⊥ c)", "relative_intensity": 0, "raman_active": false, "kinetic_energy": "O 52%, Ba 36%"}, {"frequency_cm-1": 137, "symmetry": "A1u", "relative_intensity": null, "raman_active": false, "kinetic_energy": "O 45%, Ba 39%, B 16%"}, {"frequency_cm-1": 138, "symmetry": "Eg", "relative_intensity": null, "raman_active": true, "kinetic_energy": "O 64%, Ba 22%"}, {"frequency_cm-1": 139, "symmetry": "Eu (⊥ c)", "relative_intensity": 3, "raman_active": false, "kinetic_energy": "O 80%"}, {"frequency_cm-1": 146, "symmetry": "A2g", "relative_intensity": null, "raman_active": false, "kinetic_energy": "Sr 65%, O 24%"}, {"frequency_cm-1": 160, "symmetry": "A2u (∥ c)", "relative_intensity": 0, "raman_active": false, "kinetic_energy": "Sr 57%, Ba 21%, O 20%"}, {"frequency_cm-1": 162, "symmetry": "Eu (⊥ c)", "relative_intensity": 8, "raman_active": false, "kinetic_energy": "O 61%, Sr 26%"}, {"frequency_cm-1": 162, "symmetry": "A2g", "relative_intensity": null, "raman_active": false, "kinetic_energy": "O 86%", "motion": "turns B₃O₆ groups"}, {"frequency_cm-1": 164, "symmetry": "Eg", "relative_intensity": null, "raman_active": true, "kinetic_energy": "O 54%, Sr 35%"}, {"frequency_cm-1": 175, "symmetry": "A1g", "relative_intensity": null, "raman_active": true, "kinetic_energy": "O 86%", "motion": "turns B₃O₆ groups"}, {"frequency_cm-1": 197, "symmetry": "Eu (⊥ c)", "relative_intensity": 0, "raman_active": false, "kinetic_energy": "O 88%", "motion": "turns B₃O₆ groups"}, {"frequency_cm-1": 209, "symmetry": "A2u (∥ c)", "relative_intensity": 0, "raman_active": false, "kinetic_energy": "O 85%", "motion": "turns B₃O₆ groups"}, {"frequency_cm-1": 218, "symmetry": "A1u", "relative_intensity": null, "raman_active": false, "kinetic_energy": "O 84%", "motion": "turns B₃O₆ groups"}, {"frequency_cm-1": 221, "symmetry": "Eg", "relative_intensity": null, "raman_active": true, "kinetic_energy": "O 96%", "motion": "bends B₃O₆ groups"}, {"frequency_cm-1": 229, "symmetry": "Eu (⊥ c)", "relative_intensity": 1, "raman_active": false, "kinetic_energy": "O 78%", "motion": "turns B₃O₆ groups"}, {"frequency_cm-1": 244, "symmetry": "Eg", "relative_intensity": null, "raman_active": true, "kinetic_energy": "O 85%"}, {"frequency_cm-1": 250, "symmetry": "A2u (∥ c)", "relative_intensity": 7, "raman_active": false, "kinetic_energy": "O 72%, Sr 25%"}, {"frequency_cm-1": 306, "symmetry": "A2g", "relative_intensity": null, "raman_active": false, "kinetic_energy": "O 69%, Sr 24%"}, {"frequency_cm-1": 306, "symmetry": "A1u", "relative_intensity": null, "raman_active": false, "kinetic_energy": "O 91%", "motion": "bends B₃O₆ groups"}, {"frequency_cm-1": 308, "symmetry": "A1g", "relative_intensity": null, "raman_active": true, "kinetic_energy": "O 92%"}, {"frequency_cm-1": 400, "symmetry": "Eu (⊥ c)", "relative_intensity": 2, "raman_active": false, "kinetic_energy": "O 98%", "motion": "bends B₃O₆ groups"}, {"frequency_cm-1": 402, "symmetry": "Eu (⊥ c)", "relative_intensity": 5, "raman_active": false, "kinetic_energy": "O 98%", "motion": "bends B₃O₆ groups"}, {"frequency_cm-1": 403, "symmetry": "Eg", "relative_intensity": null, "raman_active": true, "kinetic_energy": "O 98%", "motion": "bends B₃O₆ groups"}, {"frequency_cm-1": 405, "symmetry": "Eg", "relative_intensity": null, "raman_active": true, "kinetic_energy": "O 98%", "motion": "bends B₃O₆ groups"}, {"frequency_cm-1": 481, "symmetry": "Eg", "relative_intensity": null, "raman_active": true, "kinetic_energy": "O 79%, B 21%", "motion": "bends B₃O₆ groups"}, {"frequency_cm-1": 483, "symmetry": "Eg", "relative_intensity": null, "raman_active": true, "kinetic_energy": "O 79%, B 21%", "motion": "bends B₃O₆ groups"}, {"frequency_cm-1": 484, "symmetry": "Eu (⊥ c)", "relative_intensity": 0, "raman_active": false, "kinetic_energy": "O 78%, B 21%", "motion": "bends B₃O₆ groups"}, {"frequency_cm-1": 486, "symmetry": "Eu (⊥ c)", "relative_intensity": 0, "raman_active": false, "kinetic_energy": "O 79%, B 21%", "motion": "bends B₃O₆ groups"}, {"frequency_cm-1": 604, "symmetry": "A2g", "relative_intensity": null, "raman_active": false, "kinetic_energy": "O 67%, B 32%", "motion": "bends B₃O₆ groups"}, {"frequency_cm-1": 608, "symmetry": "A1g", "relative_intensity": null, "raman_active": true, "kinetic_energy": "O 69%, B 31%", "motion": "bends B₃O₆ groups"}, {"frequency_cm-1": 610, "symmetry": "A2u (∥ c)", "relative_intensity": 0, "raman_active": false, "kinetic_energy": "O 70%, B 30%", "motion": "bends B₃O₆ groups"}, {"frequency_cm-1": 612, "symmetry": "A1u", "relative_intensity": null, "raman_active": false, "kinetic_energy": "O 71%, B 29%", "motion": "bends B₃O₆ groups"}, {"frequency_cm-1": 632, "symmetry": "A2g", "relative_intensity": null, "raman_active": false, "kinetic_energy": "O 74%, B 26%", "motion": "bends B₃O₆ groups"}, {"frequency_cm-1": 637, "symmetry": "A1g", "relative_intensity": null, "raman_active": true, "kinetic_energy": "O 74%, B 26%", "motion": "bends B₃O₆ groups"}, {"frequency_cm-1": 637, "symmetry": "A2u (∥ c)", "relative_intensity": 0, "raman_active": false, "kinetic_energy": "O 73%, B 27%", "motion": "bends B₃O₆ groups"}, {"frequency_cm-1": 642, "symmetry": "A1u", "relative_intensity": null, "raman_active": false, "kinetic_energy": "O 73%, B 27%", "motion": "bends B₃O₆ groups"}, {"frequency_cm-1": 681, "symmetry": "Eg", "relative_intensity": null, "raman_active": true, "kinetic_energy": "B 86%", "motion": "bends B₃O₆ groups"}, {"frequency_cm-1": 691, "symmetry": "Eg", "relative_intensity": null, "raman_active": true, "kinetic_energy": "B 85%, O 15%", "motion": "bends B₃O₆ groups"}, {"frequency_cm-1": 702, "symmetry": "Eu (⊥ c)", "relative_intensity": 0, "raman_active": false, "kinetic_energy": "B 84%, O 15%", "motion": "bends B₃O₆ groups"}, {"frequency_cm-1": 708, "symmetry": "A2u (∥ c)", "relative_intensity": 12, "raman_active": false, "kinetic_energy": "B 72%, O 28%", "motion": "bends B₃O₆ groups"}, {"frequency_cm-1": 710, "symmetry": "Eu (⊥ c)", "relative_intensity": 0, "raman_active": false, "kinetic_energy": "B 83%, O 17%", "motion": "bends B₃O₆ groups"}, {"frequency_cm-1": 741, "symmetry": "A1u", "relative_intensity": null, "raman_active": false, "kinetic_energy": "B 68%, O 32%", "motion": "bends B₃O₆ groups"}, {"frequency_cm-1": 754, "symmetry": "A1g", "relative_intensity": null, "raman_active": true, "kinetic_energy": "B 66%, O 34%", "motion": "bends B₃O₆ groups"}, {"frequency_cm-1": 761, "symmetry": "A2g", "relative_intensity": null, "raman_active": false, "kinetic_energy": "B 64%, O 36%", "motion": "bends B₃O₆ groups"}, {"frequency_cm-1": 776, "symmetry": "A2u (∥ c)", "relative_intensity": 0, "raman_active": false, "kinetic_energy": "O 100%", "motion": "stretches B–O symmetrically"}, {"frequency_cm-1": 776, "symmetry": "A1u", "relative_intensity": null, "raman_active": false, "kinetic_energy": "O 99%", "motion": "stretches B–O symmetrically"}, {"frequency_cm-1": 777, "symmetry": "A2g", "relative_intensity": null, "raman_active": false, "kinetic_energy": "O 94%"}, {"frequency_cm-1": 778, "symmetry": "A1g", "relative_intensity": null, "raman_active": true, "kinetic_energy": "O 95%"}, {"frequency_cm-1": 965, "symmetry": "Eu (⊥ c)", "relative_intensity": 4, "raman_active": false, "kinetic_energy": "O 85%, B 15%", "motion": "stretches B–O"}, {"frequency_cm-1": 966, "symmetry": "Eu (⊥ c)", "relative_intensity": 0, "raman_active": false, "kinetic_energy": "O 86%", "motion": "stretches B–O"}, {"frequency_cm-1": 970, "symmetry": "Eg", "relative_intensity": null, "raman_active": true, "kinetic_energy": "O 85%", "motion": "stretches B–O"}, {"frequency_cm-1": 971, "symmetry": "Eg", "relative_intensity": null, "raman_active": true, "kinetic_energy": "O 87%", "motion": "stretches B–O"}, {"frequency_cm-1": 1117, "symmetry": "A2g", "relative_intensity": null, "raman_active": false, "kinetic_energy": "B 52%, O 48%", "motion": "stretches B–O antisymmetrically"}, {"frequency_cm-1": 1117, "symmetry": "A1g", "relative_intensity": null, "raman_active": true, "kinetic_energy": "B 52%, O 48%", "motion": "stretches B–O antisymmetrically"}, {"frequency_cm-1": 1118, "symmetry": "A2u (∥ c)", "relative_intensity": 0, "raman_active": false, "kinetic_energy": "B 52%, O 48%", "motion": "stretches B–O antisymmetrically"}, {"frequency_cm-1": 1118, "symmetry": "A1u", "relative_intensity": null, "raman_active": false, "kinetic_energy": "B 52%, O 48%", "motion": "stretches B–O antisymmetrically"}, {"frequency_cm-1": 1228, "symmetry": "Eg", "relative_intensity": null, "raman_active": true, "kinetic_energy": "B 66%, O 34%", "motion": "stretches B–O"}, {"frequency_cm-1": 1239, "symmetry": "Eg", "relative_intensity": null, "raman_active": true, "kinetic_energy": "B 67%, O 33%", "motion": "stretches B–O"}, {"frequency_cm-1": 1250, "symmetry": "Eu (⊥ c)", "relative_intensity": 100, "raman_active": false, "kinetic_energy": "B 66%, O 34%", "motion": "stretches B–O"}, {"frequency_cm-1": 1262, "symmetry": "Eu (⊥ c)", "relative_intensity": 8, "raman_active": false, "kinetic_energy": "B 67%, O 33%", "motion": "stretches B–O"}, {"frequency_cm-1": 1409, "symmetry": "Eu (⊥ c)", "relative_intensity": 83, "raman_active": false, "kinetic_energy": "B 72%, O 28%", "motion": "stretches B–O"}, {"frequency_cm-1": 1412, "symmetry": "Eu (⊥ c)", "relative_intensity": 27, "raman_active": false, "kinetic_energy": "B 72%, O 28%", "motion": "stretches B–O"}, {"frequency_cm-1": 1420, "symmetry": "Eg", "relative_intensity": null, "raman_active": true, "kinetic_energy": "B 72%, O 28%", "motion": "stretches B–O"}, {"frequency_cm-1": 1424, "symmetry": "Eg", "relative_intensity": null, "raman_active": true, "kinetic_energy": "B 72%, O 28%", "motion": "stretches B–O"}, {"frequency_cm-1": 1507, "symmetry": "A2u (∥ c)", "relative_intensity": 0, "raman_active": false, "kinetic_energy": "B 75%, O 25%", "motion": "stretches B–O"}, {"frequency_cm-1": 1520, "symmetry": "A1u", "relative_intensity": null, "raman_active": false, "kinetic_energy": "B 75%, O 25%", "motion": "stretches B–O"}, {"frequency_cm-1": 1528, "symmetry": "A2g", "relative_intensity": null, "raman_active": false, "kinetic_energy": "B 75%, O 25%", "motion": "stretches B–O"}, {"frequency_cm-1": 1536, "symmetry": "A1g", "relative_intensity": null, "raman_active": true, "kinetic_energy": "B 75%, O 25%", "motion": "stretches B–O"}]}, "structure": {"cell": {"a": 7.206, "c": 37.129}, "sites": [["Ba", "12c", 0, 0, 0.148], ["Sr", "6a", 0, 0, 0.25], ["B", "36f", 0.0398, 0.2146, 0.4599], ["O", "36f", 0.0063, 0.2612, 0.7954], ["O", "36f", 0.0381, 0.2077, 0.5412]], "relaxed_in": "r²SCAN", "starting_structure": "a guess, made by putting other elements into another crystal's structure, and relaxing or resizing it with learned potentials"}, "ground_state": {"method": "r²SCAN", "program": "dft", "energy_above_hull_meV_per_atom": 2, "magnetic_order": "none"}, "notes_on_the_results": {"notes": ["The second strongest line, at 1409 cm⁻¹, is 83% as strong as the strongest, so a small error could make them change places.", "The Born charges, as means over directions and each element's atoms, are 2.64 for Ba, 2.49 for Sr, 2.04 for B and −1.67 for O. A line's dipole needn't follow from the mean Born charges, since their principal values run from 0.77 to 3.10 for B and from −2.65 to −0.68 for O."]}, "run_times": {"this_property": ["r²SCAN DFPT Γ-point phonons, permittivity and Born charges with their ground state (42 atoms, 25 k-points, further k-points of its own for the field's response): 81 s on 16 vCPUs (AMD EPYC)."]}}